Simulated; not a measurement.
{"formula": "ScTa3Mn8", "space_group": "Cm", "property": "plasma frequency and Fermi velocity", "method": {"name": "r²SCAN", "program": "The DFT code and BoltzTraP2 26.3.1", "known_error": "In our tests on 28 metals, its plasma frequencies missed the measured ones by 13% in the median and were mostly too high, most of all in the magnets Fe and FeSn, at 1.7 and 2.6 times the measured."}, "notes": ["BoltzTraP2 interpolated the bands from 853 irreducible k-points. The sums over the Fermi surface are at 300 K, without spin–orbit coupling. The plasma frequency is Drude's, unscreened. All electrons are taken to have one mean free path λ, which isn't calculated. Correlations that make electrons heavier are left out.", "These are the figures of the magnetic order that is given, and can change much with that order.", "The remaining notes are on the crystal's structure and ground state.", "r²SCAN can give a metal moments that are too large, or that the real one lacks, and can choose the wrong order.", "r²SCAN's large moments on Mn made several metals' volumes over 5% too large in our tests."], "caution": "The crystal's structure or ground state is in some doubt; see the notes after the results.", "values": {"plasma_frequency_eV": 1.65, "rms_fermi_velocity_1e5_m_per_s": 1.5, "resistivity_times_mean_free_path_1e-16_ohm_m2": 29.8, "lowest_plasma_frequency_eV": 1.2, "highest_plasma_frequency_eV": 2.05, "resistivity_times_mean_free_path_along_best_axis_1e-16_ohm_m2": 20.9, "resistivity_times_mean_free_path_along_worst_axis_1e-16_ohm_m2": 49.1, "spin_polarisation_of_current_percent": 0}, "structure": {"cell": {"a": 8.526, "b": 5.071, "c": 8.171, "beta": 90.12}, "sites": [["Sc", "2a", 0, 0, 0], ["Ta", "2a", 0.0036, 0, 0.6233], ["Ta", "2a", 0.3315, 0, 0.499], ["Ta", "2a", 0.3335, 0, 0.1341], ["Mn", "2a", 0.4741, 0, 0.8131], ["Mn", "2a", 0.6629, 0, 0.5688], ["Mn", "2a", 0.6712, 0, 0.0621], ["Mn", "2a", 0.8249, 0, 0.3218], ["Mn", "4b", 0.0682, 0.2469, 0.3165], ["Mn", "4b", 0.2371, 0.2469, 0.8102]], "relaxed_in": "r²SCAN", "starting_structure": "a guess, made by putting other elements into another crystal's structure, and relaxing or resizing it with learned potentials"}, "ground_state": {"method": "r²SCAN", "program": "dft", "energy_above_hull_meV_per_atom": 46, "magnetic_order": "ferrimagnetic", "kind_of_order_is_decided_in_this_method": false}, "notes_on_the_results": {"notes": ["The plasma frequency is 2.05 eV at 2° from the normal to the bc plane, 1.60 along b and 1.20 at 2° from c, with a root mean square of 1.65.", "The resistivity times λ is 20.9 × 10⁻¹⁶ Ω m² at 2° from the normal to the bc plane, 31.0 along b and 49.1 at 2° from c, with a harmonic mean of 29.8.", "The mean plasma frequency is 1.17 eV for the majority spin and 1.17 eV for the minority spin, which add in squares. In these sums the two spins have 0.48 and 0.21 states per eV and atom, with root-mean-square velocities of 1.27 and 1.92 × 10⁵ m/s. With one relaxation time, the current's spin polarisation is 0%.", "The remaining notes are on the crystal's structure and ground state.", "The crystal's relaxation began in space group P3m1 with 12 atoms in the primitive cell, and didn't keep that symmetry.", "Another structure of this formula, one built by analogy with a form of ScNb₃Mn₈, in space group Cm too but with its atoms arranged differently, lies 29 meV per atom below the crystal.", "The magnetic order is undecided, since the runs disagree on how the lowest states rank.", "Against the structure on which the magnetic orders were first compared, the lowest one's relaxation strains the crystal by up to 3.5% and shifts atoms by up to 0.14 Å."]}, "run_times": {"this_property": ["r²SCAN single point with band energies, 6 runs (12 atoms, 500 k-points, spin-polarised): from 45 s (bands at 124 k-points) to 2.1 min (bands at 426 k-points) on 16 vCPUs (AMD EPYC), summing to 8.4 min.", "BoltzTraP2, band interpolation and Boltzmann transport, 3 runs (12 atoms, 17 bands): from 5 s (322 irreducible k-points) to 9 s (853 irreducible k-points) on 4 vCPUs (AMD EPYC), summing to 21 s.", "Together these used 2.3 vCPU-hours."]}}